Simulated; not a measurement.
{"what": "One H atom of 5 eV hits bare Si₀.₅Ge₀.₅(100), with buckled dimers (p(2×2)), along the normal, as an ion from a plasma would", "aimed_at": "a point 0.1 Å from the highest Si atom", "series": "Other records change one of the energy, the projectile, the angle, the aim and the surface.", "method": "Born–Oppenheimer dynamics on r²SCAN forces from plane-wave PAW DFT in VASP, at a cutoff of 400 eV, with the PAW files Si_GW, Ge_d and H_GW, the Γ point, Gaussian smearing of 0.08 eV and no dipole correction. Our script moved the atoms by velocity Verlet, with a varying time step. The slab was relaxed in r²SCAN, to forces of 0.04 eV/Å, and starts at rest, with no thermal or zero-point motion. The H arrives as a neutral atom with 5 eV far from the surface, and stands for an ion that has been neutralised on its way in. It starts spin-polarised, and the total spin is free to change. The atoms at the slab's back are on weak springs, with friction and a mass of at least 16 daltons, so that they take up the shock as a deep solid would. Atoms over 6.3 Å to the side of the first contact have a weaker friction, which takes up what would have spread sideways, unless the projectile has touched them or they're off their sites. Spin-polarised states are tried as atoms come loose. They're also tried every 70 steps while a bond is broken. If a trial's state is lower, and the atom or group that gains the moment is loose, that gets the difference back as motion, having been pulled back by too high a state. Otherwise the difference is lost. Whatever comes clear of the slab is taken out of the cell, and its energy is corrected for the rest of its way by calculating it and the slab apart. The run ends 60 fs after the last atom had 1 eV or was on its way out, or at a limit of time or steps. It goes on for up to 510 fs after the hardest collision while a halogen, or a projectile heavier than He, is driven in and most of the energy is potential, since it may then rebound. If a bond has changed, an atom other than H is over 2 Å from its place, or the slab has gained or lost an atom, it's then relaxed with its back held, which is a sudden quench.", "surface": "The slab was cut from the bulk crystal, with 7 atomic layers and an H-capped back. The lowest 2 layers and their H are held. The alloy is one random arrangement, with each layer half Ge and every dimer Si–Ge, whereas Ge gathers at a real face. For this impact it was repeated sideways, to 2 times the area. The cell is Ge₅₆Si₅₆H₃₂, over 245 Å², and 9.5 Å thick. Here only 64 atoms count as its back, and the rest are free.", "known_errors": "This is one trajectory, and no yield or mean. The first collision changes smoothly with the aim and the energy, but what leaves and what damage stays can change wholly with a shift of a few tenths of an Å, as a real surface's vibrations would bring. The surface is undamaged, where one under a plasma is soon disordered. The electrons stay in their ground state, so an ion's neutralisation energy and any heating of the electrons are left out. Along the part of its path that lies no more than 1 Å outside the slab, Lindhard and Scharff's formula puts the projectile's loss to them at 0.2 eV (4% of its energy), which is only a rough guide for so slow an atom. The usual cells' sizes and frictions were tested with the learned potential NEP89 and a ZBL repulsion, on 780 impacts of Ar at 25 to 75 eV on 13 surfaces, against cells of about 800 to 1,500 atoms, which for the amorphous ones were wider but no deeper. The projectile's fate was the same in 97%, and the energy that it kept differed by a mean 0.4% of the impact's. Where either cell lost an atom off its top, both lost as many in about 70%. The counts of broken bonds differed by 28% of their mean. This sort of impact hasn't been checked against measurements.", "depths": "Depths count down from the host's top, which is the highest atom of its own elements in the slab at rest, outside any loose molecule, and are negative above that. Bonds are judged by distance.", "first_atoms_near_the_line_of_flight_in_r²SCAN": [{"atom": "Si", "depth_Å": 0.92, "off_the_line_by_Å": 0.1, "bonded_to": "3 Ge", "its_shortest_bond_Å": 2.34, "Bader_charge_e": 0.25}, {"atom": "Ge", "depth_Å": 3.13, "off_the_line_by_Å": 1.97, "bonded_to": "2 Ge and 2 Si", "its_shortest_bond_Å": 2.39, "Bader_charge_e": -0.26}, {"atom": "Ge", "depth_Å": 4.58, "off_the_line_by_Å": 0.99, "bonded_to": "1 Ge and 3 Si", "its_shortest_bond_Å": 2.37, "Bader_charge_e": -0.37}, {"atom": "Si", "depth_Å": 5.85, "off_the_line_by_Å": 1.08, "bonded_to": "2 Ge and 2 Si", "its_shortest_bond_Å": 2.36, "Bader_charge_e": 0.24}], "outcome_in_r²SCAN": "The H is reflected, and keeps 4.52 eV (90.4% of its energy). Nothing else leaves within 75 fs. No bond is left broken or new.", "the_trajectory_in_r²SCAN": {"fs": 75, "steps": 77, "the_projectile's_greatest_depth_Å": -0.02, "its_closest_approaches_Å": {"Ge": 2.35, "Si": 0.95}, "what_came_clear": [{"what": "H", "through": "the top", "clear_after_fs": 15, "kinetic_energy_far_away_eV": 4.52, "degrees_from_the_normal": 20, "turned_by_degrees": 160, "cost_of_the_rest_of_its_way_when_taken_out_eV": 0.07}], "greatest_kinetic_energy_of_one_of_the_slab's_atoms_eV": {"Si": {"in_the_trajectory": 0.59, "from_a_head-on_collision_of_two_free_atoms": 0.67}, "Ge": {"in_the_trajectory": 0.04, "from_a_head-on_collision_of_two_free_atoms": 0.27}}, "where_the_energy_is_at_the_end_eV": {"the_motion_of_all_that_left": 4.52, "the_motion_of_all_that_stayed": 0.13, "potential_energy": 0.32, "taken_up_by_friction": 0.0, "lost_by_the_total's_error": 0.02}, "some_steps": {"columns": ["fs", "the projectile's depth, Å", "its kinetic energy, eV", "its nearest atom, Å", "the slab's kinetic energy, eV", "the potential energy, eV"], "rows": [[0.3, -2.11, 5.14, "Si 3.03", 0.0, -0.14], [2.3, -1.48, 5.47, "Si 2.40", 0.0, -0.47], [4.2, -0.84, 6.48, "Si 1.77", 0.01, -1.5], [6.0, -0.22, 4.64, "Si 1.14", 0.0, 0.3], [6.9, -0.02, 0.26, "Si 0.95", 0.08, 4.7], [9.1, -0.47, 6.11, "Si 1.45", 0.59, -1.74], [11.0, -1.06, 5.31, "Si 2.11", 0.5, -0.83], [13.0, -1.65, 4.72, "Si 2.77", 0.44, -0.18], [54.2, null, null, null, 0.15, 0.31]]}}, "the_hardest_collision": {"about": "The step with the greatest force on the projectile, before anything had left. Its potential energy counts from the slab at rest and the projectile far away, and is a single point in each method on r²SCAN's structures. ", "fs": 6.9, "depth_Å": -0.02, "nearest_atom": "Si", "distance_Å": 0.95, "r²SCAN_force_eV_per_Å": 35.0, "the_projectile's_kinetic_energy_eV": 0.26, "potential_energy_eV": {"r²SCAN": 4.7, "r²SCAN+rVV10": 4.69, "PBEsol": 4.72, "RPBE": 4.93}, "the_methods'_spread": "0.24 eV, which is 5% of the impact's energy"}, "starting_structure": {"about": "36 atoms at and beneath the first contact, relaxed in r²SCAN. All places are in Cartesian Å, with x and y from the aim, and z from the host's top. The line of flight crosses x = y = 0 at z = -0.92.", "cell": [[11.067, 11.067, 0.0], [-11.067, 11.067, 0.0], [0.0, 0.0, 23.5]], "r²SCAN_gap_on_these_k-points_eV": 0.59, "atoms": ["Ge -2.56 -3.03 0.00", "Ge 3.64 -4.28 -0.01", "Ge 3.01 2.54 -0.06", "Ge -1.90 1.37 -0.07", "Si -0.09 -0.03 -0.92", "Si -4.35 -1.63 -0.95", "Si 1.18 3.90 -0.97", "Ge 4.56 -2.44 -1.45", "Ge -3.45 -4.87 -1.46", "Ge 2.07 0.69 -1.48", "Si -0.90 3.07 -1.54", "Ge -0.86 -2.14 -1.72", "Si -3.52 0.41 -1.74", "Si 2.01 -5.14 -1.75", "Si 2.01 5.93 -1.75", "Si 4.66 3.40 -1.75", "Ge -2.16 4.63 -2.89", "Ge 3.28 -0.92 -2.92", "Si -4.97 1.90 -2.92", "Si 0.60 -3.65 -2.97", "Ge 0.55 1.89 -3.13", "Si -2.23 -0.88 -3.23", "Si 3.32 4.64 -3.23", "Si -0.78 -5.03 -4.30", "Ge 4.73 0.49 -4.31", "Ge -3.61 3.27 -4.38", "Si 1.91 -2.27 -4.41", "Si -3.57 -2.28 -4.48", "Si 1.96 3.26 -4.49", "Ge -0.85 0.50 -4.58", "Ge -2.17 -3.69 -5.75", "Ge 3.32 1.85 -5.80", "Si 0.61 -0.89 -5.85", "Si -2.25 1.91 -5.87", "Si 1.94 0.51 -7.20", "Ge -0.82 -2.26 -7.20"]}, "run_times": ["r²SCAN relaxation in VASP (144 atoms): 4,425 s on 32 vCPUs (AMD EPYC).", "single points of a free atom or molecule in VASP, in several spin states (r²SCAN) (1 atoms): 30 s on 16 vCPUs (AMD EPYC).", "a leg of a r²SCAN trajectory in VASP, 3 runs (145 atoms): 4,494 to 7,554 s each on 32 vCPUs (AMD EPYC, Intel Xeon).", "single points in VASP (r²SCAN, r²SCAN+rVV10, PBEsol, RPBE), 2 runs (144 to 145 atoms): 1,424 to 1,728 s each on 32 vCPUs (AMD EPYC, Intel Xeon).", "single points of a free atom or molecule in VASP, in several spin states (r²SCAN, r²SCAN+rVV10, PBEsol, RPBE) (1 atoms): 65 s on 16 vCPUs (AMD EPYC).", "r²SCAN single point in VASP, with Bader's charges by critic2 (144 atoms): 305 s on 32 vCPUs (AMD EPYC)."]}